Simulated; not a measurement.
{"series": "Selective deposition: MoO₂Cl₂ [dichlorodioxomolybdenum] on a layer of pyrrole on each surface", "what_changes": "the surface", "about": "These values are gathered from the members' own records, and the series may have further members that aren't given here. A pair of members is compared in the methods that have both. The methods disagree on it if two put it in opposite orders, each by more than any stated margin, and it's otherwise too close to tell if one is within that margin. Signs are counted likewise. A percentage is null where the mean size is within the margin. Agreement between methods doesn't show that they're right.", "quantities": [{"quantity": "the whole precursor's adsorption energy on the full layer, in eV", "methods_and_checks": ["Plane-wave PAW DFT on slabs in the DFT code. Learned potentials proposed the structures, r²SCAN+rVV10 converged them, and any other method is a single point on those. Energies have no zero-point terms. Each member has the fastest of its searched reactions, by transition-state theory at 250 °C and 10 Pa, so the sort can change along the series. A product can fall back until its by-product leaves, or until a further step uses it up, which is assumed to take a second. An H atom that splits off an arriving molecule on a metal is assumed not to return. The layer is one packing in a small periodic cell, on an ideal slab, and a missing molecule repeats in every cell. A real layer has a range of gaps, and boundaries and dirt, and can spread aside to make room. A co-reactant can also change it, as by hydrolysing a silane's remaining ligands. So these numbers don't say whether a real film grows. No barrier in a layer has been checked against a measurement. Forty cases on layers were searched again, from another seed and with twice the effort. In r²SCAN+rVV10, 76 bound states moved by 0.06 eV on average (5% of the binding), and three were lower by 0.2 to 0.9 eV. 126 reactions' tops moved by 0.15 eV (13% of their mean distance from the gas's level): 12 were lower by 0.2 to 1.3 eV, and 14 higher by 0.2 to 1.0. So the fastest rate at 250 °C moved over a hundredfold on 17 of 75 faces. Both searches share their potentials and their rules for sites, and can miss the same path. These are calculated steps on ideal slabs, and no forecast of whether or where a film grows, even where the methods agree. A rule that we built on such steps called 22 of 50 published cases of selective deposition rightly (44%), where always saying “no selectivity” gets 25."], "members": [{"member": "amorphous Al₂O₃ with 7.2 OH per nm²", "r²SCAN+rVV10": -1.06, "rev-vdW-DF2": -0.97, "optB88-vdW": -1.17, "HSE06-D3(BJ)": -1.04}, {"member": "bare Mo(110)", "note": "It's held by a transfer of charge, with no bond, and so this depends on its coverage.", "r²SCAN+rVV10": -0.81, "rev-vdW-DF2": -0.69, "optB88-vdW": -0.87}, {"member": "bare TiN(100)", "r²SCAN+rVV10": -2.4, "rev-vdW-DF2": -1.62, "optB88-vdW": -1.97}], "agreement": {"margin": 0.1, "all methods": {"on_each_member's_sign": {"agree": 3, "disagree": 0}, "on_each_pair's_order": {"agree": 3, "disagree": 0}}, "rev-vdW-DF2 against r²SCAN+rVV10": {"on_each_member's_sign": {"agree": 3, "disagree": 0}, "on_each_pair's_order": {"agree": 3, "disagree": 0}, "mean_difference": 0.33, "mean_absolute_difference_as_percent_of_the_mean_size": 23.2, "mean_absolute_difference_in_changes_between_members_as_percent_of_their_mean_size": 43.4}, "optB88-vdW against r²SCAN+rVV10": {"on_each_member's_sign": {"agree": 3, "disagree": 0}, "on_each_pair's_order": {"agree": 3, "disagree": 0}, "mean_difference": 0.0867, "mean_absolute_difference_as_percent_of_the_mean_size": 14.1, "mean_absolute_difference_in_changes_between_members_as_percent_of_their_mean_size": 34.0}}}, {"quantity": "the energy of the fastest reaction's top on the full layer, from the reactants, in eV"}, {"quantity": "the whole precursor's adsorption energy on the layer with one molecule missing, in eV", "methods_and_checks": ["Plane-wave PAW DFT on slabs in the DFT code. Learned potentials proposed the structures, r²SCAN+rVV10 converged them, and any other method is a single point on those. Energies have no zero-point terms. Each member has the fastest of its searched reactions, by transition-state theory at 250 °C and 10 Pa, so the sort can change along the series. A product can fall back until its by-product leaves, or until a further step uses it up, which is assumed to take a second. An H atom that splits off an arriving molecule on a metal is assumed not to return. The layer is one packing in a small periodic cell, on an ideal slab, and a missing molecule repeats in every cell. A real layer has a range of gaps, and boundaries and dirt, and can spread aside to make room. A co-reactant can also change it, as by hydrolysing a silane's remaining ligands. So these numbers don't say whether a real film grows. No barrier in a layer has been checked against a measurement. Forty cases on layers were searched again, from another seed and with twice the effort. In r²SCAN+rVV10, 76 bound states moved by 0.06 eV on average (5% of the binding), and three were lower by 0.2 to 0.9 eV. 126 reactions' tops moved by 0.15 eV (13% of their mean distance from the gas's level): 12 were lower by 0.2 to 1.3 eV, and 14 higher by 0.2 to 1.0. So the fastest rate at 250 °C moved over a hundredfold on 17 of 75 faces. Both searches share their potentials and their rules for sites, and can miss the same path. These are calculated steps on ideal slabs, and no forecast of whether or where a film grows, even where the methods agree. A rule that we built on such steps called 22 of 50 published cases of selective deposition rightly (44%), where always saying “no selectivity” gets 25."], "members": [{"member": "amorphous Al₂O₃ with 7.2 OH per nm²", "r²SCAN+rVV10": -1.24, "rev-vdW-DF2": -1.08, "optB88-vdW": -1.23, "HSE06-D3(BJ)": -1.22}, {"member": "bare Mo(110)", "r²SCAN+rVV10": -4.52, "rev-vdW-DF2": -3.96, "optB88-vdW": -4.0}, {"member": "bare TiN(100)", "r²SCAN+rVV10": -3.75, "rev-vdW-DF2": -3.08, "optB88-vdW": -3.32}], "agreement": {"margin": 0.1, "all methods": {"on_each_member's_sign": {"agree": 3, "disagree": 0}, "on_each_pair's_order": {"agree": 3, "disagree": 0}}, "rev-vdW-DF2 against r²SCAN+rVV10": {"on_each_member's_sign": {"agree": 3, "disagree": 0}, "on_each_pair's_order": {"agree": 3, "disagree": 0}, "mean_difference": 0.463, "mean_absolute_difference_as_percent_of_the_mean_size": 14.6, "mean_absolute_difference_in_changes_between_members_as_percent_of_their_mean_size": 15.5}, "optB88-vdW against r²SCAN+rVV10": {"on_each_member's_sign": {"agree": 3, "disagree": 0}, "on_each_pair's_order": {"agree": 3, "disagree": 0}, "mean_difference": 0.32, "mean_absolute_difference_as_percent_of_the_mean_size": 10.1, "mean_absolute_difference_in_changes_between_members_as_percent_of_their_mean_size": 15.5}}}]}